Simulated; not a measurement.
{"material": "P2₁/c La₂SiO₅(10-1) on Fm-3m KF(100)", "family": "junctions of semiconductors and insulators", "design": {"substrate": "KF", "film": "La2SiO5", "fit": 1}, "method": "One abrupt interface between two stoichiometric slabs in vacuum, at 0 K, with the film strained to the substrate. Indices are on the axes of each space group's standard setting. Each crystal was relaxed beforehand in r²SCAN+rVV10 in VASP. The learned potential PET-MAD ranked its faces and endings, and with D3 chose the arrangement, and but for magnetic metals and some other magnets set the film's thinning and inner displacements and each slab's far face, which DFT holds as they are. r²SCAN+rVV10 in our DFT code (PAW, 480 eV, dipole correction) relaxed up to 6 Å on each side of the interface, and the same atoms of each slab alone, for up to three pairs of endings. The values are those of the pair with the highest work of separation less the cost of its two cuts, which is the potential's less what the bare slabs gain in DFT. Band edges are those of the unstrained bulk crystals in HSE06, plus any spin–orbit shift from r²SCAN in VASP, lined up by the atoms' potentials in each slab's middle, and followed to the interface along any field there.", "check_against_measurements": {"summary": "The valence offsets were compared with published measurements on 103 pairs, whatever face was measured, and the conduction offsets on 40, many of them derived from measured gaps. They were 0.91 and 0.93 eV off (root mean square). Half of the valence offsets were within 0.38 eV, but 19 missed by over 1 eV, and the worst by 3.9 eV. Sorted afterwards, those with a face that is said to be made neutral by a partly filled plane, or with a warning of a field, did no better than predicting no change, and those with a gap of over 6 eV were about 1.2 eV off. The work and the dipole are unchecked. About a fifth of the library was added after this comparison: most of its magnets, ordered alloys and semimetals, every crystal of over 24 atoms, and those with Pr, Nd or a noble gas.", "properties": {"valence offset": {"bar": "missed, with a mean error in a change of 0.92 eV, against a bar of 0.35 and 1.76 for predicting no change", "least_change_taken_as_resolved": "0.95 eV"}, "conduction offset": {"bar": "missed, with a mean error in a change of 0.70 eV, against a bar of 0.35 and 1.42 for predicting no change", "least_change_taken_as_resolved": "0.95 eV"}}}, "known_limit": "Our DFT code often warns that a k-mesh, which is shifted off Γ, lacks the crystal's symmetry. For 107 bulk crystals with that warning, the HSE06 gaps were within 0.1 eV of VASP's. Its effect on the slabs is untested.", "warnings": ["Only those faces of La₂SiO₅ that have small cells were tried, so it may have one of lower energy.", "Nothing tests how far the two crystals would react in time, or whether this interface could be grown. Other faces, endings or oxygen contents can give very different values."], "caution": "Some of these results are doubtful; see the notes after them.", "substrate": {"formula": "KF", "space_group": "Fm-3m", "lattice_lengths_A": [5.277, 5.277, 5.277], "face": "(100)", "cells_in_the_ending": 1, "outer_planes_before_relaxing": "KF, KF at 2.6 Å", "on_the_relaxed_bare_face": "each element's outermost atom lies at a depth of 0.0 Å for K and 0.0 Å for F", "hse06_gap_eV": 8.4, "r2scan_rvv10_gap_without_spin_orbit_coupling_eV": 6.93, "spin_orbit_coupling_included": false, "bare_ionisation_energy_eV": 7.67, "bare_electron_affinity_eV": -0.73}, "film": {"formula": "La2SiO5", "space_group": "P2_1/c", "lattice_lengths_A": [9.279, 7.502, 7.012], "face": "(10-1)", "cells_in_the_ending": 1, "outer_planes_before_relaxing": "O₂, O₃ at 0.4 Å, La₂Si at 1.0 Å, La₂Si at 1.3 Å", "on_the_relaxed_bare_face": "each element's outermost atom lies at a depth of 0.0 Å for O, 0.9 Å for La and 1.0 Å for Si", "note": "The lattice lengths are the unstrained crystal's, and the bare levels the strained film's.", "hse06_gap_eV": 6.24, "r2scan_rvv10_gap_without_spin_orbit_coupling_eV": 5.07, "spin_orbit_coupling_included": true, "bare_ionisation_energy_eV": 7.12, "bare_electron_affinity_eV": 0.88}, "fit": "2 cells of La₂SiO₅(10-1) on 10 of KF(100), with [010] along [011], in 139.2 Å² and 332 atoms; the film is strained by −0.5% and −3.6% in the plane and +1.8% along its normal", "values": {"valence_offset_eV": 2.76, "conduction_offset_eV": 0.61, "work_of_separation_J_per_m2": 0.44, "shortest_distance_across_A": 2.43, "interface_dipole_eV": 2.21, "alignment": "staggered (type II), with the lower conduction edge in KF and the higher valence edge in La₂SiO₅"}, "standard_errors": {}, "definitions": {"valence_offset_eV": "The film's valence edge less the substrate's.", "conduction_offset_eV": "The film's conduction edge less the substrate's.", "work_of_separation_J_per_m2": "The energy to part the interface into two relaxed slabs, with the film still strained.", "shortest_distance_across_A": "The shortest distance between an atom of the substrate and one of the film.", "interface_dipole_eV": "How far joining raises the film's levels against the substrate's, from where a common vacuum level puts them."}, "search": ["the learned potential PET-MAD, with D3's dispersion, relaxed 32 placings, and has a work of separation of 0.57 J/m² for this one", "KF ends, before relaxing and in one cell of its face, in KF, KF at 2.6 Å", "La₂SiO₅ ends, before relaxing and in one cell of its face, in O₂, O₃ at 0.4 Å, La₂Si at 1.0 Å, La₂Si at 1.3 Å"], "other_endings": [], "bonding": "shortest distance across 2.43 Å (La–F, the film's atom first); contacts within 1.17 times their covalent radii and 0.7 Å of both atoms' shortest: La–F 3.6 per nm² at 2.43–2.62 Å, O–K 8.6 per nm² at 2.52–3.11 Å, Si–K 1.4 per nm² at 3.28–3.52 Å", "structure": {"cell_A": [[7.462, 0.0, 0.0], [0.0, 18.656, 0.0], [0.0, 0.0, 50.4]], "symbols": "K F K F K F K F K F K F K F K F K F K F K F K F K F K F K F K F K F K F K F K F K F K F K F K F K F K F K F K F K F K F K F K F K F K F K F K F K F K F K F K F K F K F K F K F K F K F K F K F K F K F K F K F K F K F K F K F K F K F K F K F K F K F K F K F K F K F K F K F K F K F O O O O O La La Si Si La La O O O O O O O O O O La La Si Si La La O O O O O O O O O O La La Si Si La La O O O O O O O O O O La La Si Si La La O O O O O O O O O O La La Si Si La La O O O O O O O O O O La La Si Si La La O O O O O O O O O O La La Si Si La La O O O O O O O O O O La La Si Si La La O O O O O O O O O O La La Si Si La La O O O O O O O O O O La La Si Si La La O O O O O O O O O O La La Si Si La La O O O O O O O O O O La La Si Si La La O O O O O", "substrate_atoms": 140, "positions_from_the_learned_potential_A": [[0.0, 18.66, 6.97], [1.87, 1.86, 6.99], [1.87, 1.87, 9.62], [0.0, 0.01, 9.6], [0.0, 0.0, 12.26], [1.87, 1.87, 12.26], [1.87, 1.87, 14.9], [0.0, 0.0, 14.9], [0.0, 0.0, 17.54], [1.87, 1.87, 17.54], [1.82, 1.86, 20.11], [7.42, 0.05, 20.47], [0.29, 18.48, 23.19], [1.15, 2.18, 23.92], [0.0, 3.73, 6.97], [1.87, 5.6, 6.99], [1.87, 5.6, 9.62], [0.0, 3.74, 9.6], [-0.0, 3.73, 12.26], [1.87, 5.6, 12.26], [1.87, 5.6, 14.9], [-0.0, 3.73, 14.9], [-0.0, 3.73, 17.54], [1.87, 5.6, 17.54], [1.84, 5.62, 20.04], [7.43, 3.72, 20.3], [7.15, 4.24, 23.07], [1.74, 5.74, 22.47], [0.0, 7.46, 6.97], [1.87, 9.33, 6.99], [1.87, 9.34, 9.62], [0.0, 7.47, 9.6], [-0.0, 7.46, 12.26], [1.87, 9.33, 12.26], [1.87, 9.33, 14.9], [-0.0, 7.46, 14.9], [-0.0, 7.46, 17.54], [1.87, 9.33, 17.54], [1.88, 9.3, 20.13], [0.02, 7.46, 20.17], [0.31, 7.73, 23.03], [2.39, 9.18, 23.59], [0.0, 11.19, 6.97], [1.87, 13.06, 6.99], [1.87, 13.07, 9.62], [0.0, 11.2, 9.6], [-0.0, 11.19, 12.26], [1.87, 13.06, 12.26], [1.87, 13.06, 14.9], [-0.0, 11.19, 14.9], [-0.0, 11.19, 17.54], [1.87, 13.06, 17.54], [1.86, 13.0, 20.23], [7.45, 11.15, 20.3], [7.24, 10.92, 23.0], [1.7, 12.65, 22.81], [0.0, 14.92, 6.97], [1.87, 16.79, 6.99], [1.87, 16.8, 9.62], [0.0, 14.93, 9.6], [-0.0, 14.92, 12.26], [1.87, 16.79, 12.26], [1.87, 16.79, 14.9], [-0.0, 14.92, 14.9], [-0.0, 14.92, 17.54], [1.87, 16.79, 17.54], [1.9, 16.8, 20.2], [0.06, 14.91, 20.33], [7.43, 14.5, 23.14], [2.71, 17.82, 23.45], [3.73, 18.66, 6.97], [5.6, 1.86, 6.99], [5.61, 1.87, 9.62], [3.73, 0.01, 9.6], [3.73, -0.0, 12.26], [5.6, 1.87, 12.26], [5.6, 1.87, 14.9], [3.73, -0.0, 14.9], [3.73, -0.0, 17.54], [5.6, 1.87, 17.54], [5.6, 1.96, 20.1], [3.75, 0.07, 20.21], [4.73, 0.21, 22.61], [5.14, 2.69, 23.34], [3.73, 3.73, 6.97], [5.6, 5.6, 6.99], [5.61, 5.6, 9.62], [3.73, 3.74, 9.6], [3.73, 3.73, 12.26], [5.6, 5.6, 12.26], [5.6, 5.6, 14.9], [3.73, 3.73, 14.9], [3.73, 3.73, 17.54], [5.6, 5.6, 17.54], [5.62, 5.64, 20.09], [3.71, 3.71, 20.26], [2.94, 3.65, 22.82], [5.98, 6.37, 24.14], [3.73, 7.46, 6.97], [5.6, 9.33, 6.99], [5.61, 9.34, 9.62], [3.73, 7.47, 9.6], [3.73, 7.46, 12.26], [5.6, 9.33, 12.26], [5.6, 9.33, 14.9], [3.73, 7.46, 14.9], [3.73, 7.46, 17.54], [5.6, 9.33, 17.54], [5.61, 9.29, 20.03], [3.73, 7.4, 20.18], [3.92, 7.19, 22.83], [5.61, 9.07, 22.43], [3.73, 11.19, 6.97], [5.6, 13.06, 6.99], [5.61, 13.07, 9.62], [3.73, 11.2, 9.6], [3.73, 11.19, 12.26], [5.6, 13.06, 12.26], [5.6, 13.06, 14.9], [3.73, 11.19, 14.9], [3.73, 11.19, 17.54], [5.6, 13.06, 17.54], [5.6, 13.03, 20.21], [3.73, 11.18, 20.16], [3.79, 11.01, 22.72], [5.37, 12.85, 23.33], [3.73, 14.92, 6.97], [5.6, 16.79, 6.99], [5.61, 16.8, 9.62], [3.73, 14.93, 9.6], [3.73, 14.92, 12.26], [5.6, 16.79, 12.26], [5.6, 16.79, 14.9], [3.73, 14.92, 14.9], [3.73, 14.92, 17.54], [5.6, 16.79, 17.54], [5.65, 16.7, 20.22], [3.71, 14.94, 20.39], [3.7, 14.91, 23.08], [5.89, 16.55, 22.85], [6.4, 16.47, 43.43], [2.22, 1.15, 43.16], [1.15, 13.0, 43.1], [3.9, 17.69, 42.87], [4.84, 12.92, 42.83], [0.98, 17.8, 42.58], [6.71, 14.23, 42.46], [5.26, 17.01, 42.38], [1.42, 2.28, 42.32], [3.05, 14.27, 42.1], [4.47, 1.41, 42.1], [1.16, 15.66, 41.74], [0.09, 1.61, 41.73], [4.9, 15.69, 41.47], [6.1, 18.1, 41.47], [2.53, 2.71, 41.16], [1.52, 18.01, 40.27], [5.47, 2.63, 39.97], [6.75, 14.31, 39.94], [3.92, 0.56, 39.77], [3.01, 14.44, 39.72], [6.89, 0.63, 39.44], [1.11, 15.74, 39.27], [2.61, 18.52, 39.16], [6.33, 13.0, 39.07], [4.85, 15.8, 38.96], [3.19, 2.92, 38.81], [6.75, 17.08, 38.51], [0.17, 2.97, 38.45], [3.0, 17.23, 38.28], [1.75, 0.89, 38.23], [5.24, 13.53, 37.97], [6.3, 0.79, 37.03], [2.33, 13.43, 36.77], [1.08, 15.75, 36.71], [3.89, 1.98, 36.54], [4.82, 15.87, 36.49], [0.9, 2.03, 36.17], [6.71, 17.17, 36.04], [5.2, 1.29, 35.92], [1.47, 14.44, 35.83], [2.98, 17.22, 35.71], [4.63, 13.69, 35.59], [1.08, 18.52, 35.27], [0.16, 13.76, 35.21], [4.81, 18.64, 35.04], [6.06, 2.31, 34.99], [2.57, 14.94, 34.73], [1.51, 2.2, 33.79], [5.48, 14.84, 33.53], [6.74, 17.16, 33.47], [3.93, 3.39, 33.3], [3.0, 17.28, 33.25], [6.92, 3.45, 32.93], [1.1, 18.59, 32.8], [2.62, 2.7, 32.68], [6.35, 15.86, 32.59], [4.83, 18.63, 32.48], [3.19, 15.11, 32.34], [6.73, 1.28, 32.03], [0.19, 15.17, 31.97], [3.0, 1.4, 31.8], [1.75, 13.05, 31.75], [5.24, 16.36, 31.49], [6.3, 12.94, 30.54], [2.34, 16.3, 30.35], [1.1, 18.65, 30.23], [3.9, 14.16, 30.07], [4.8, 0.07, 30.04], [0.91, 14.24, 29.73], [6.71, 1.38, 29.54], [5.21, 13.48, 29.45], [1.49, 17.31, 29.41], [3.0, 1.44, 29.19], [4.62, 16.56, 29.11], [1.1, 2.71, 28.81], [0.19, 16.56, 28.85], [4.83, 2.86, 28.54], [6.05, 14.54, 28.55], [2.55, 17.78, 28.26], [1.65, 14.47, 27.44], [5.55, 17.73, 27.24], [6.68, 1.47, 27.02], [4.0, 15.68, 26.67], [3.01, 1.47, 26.73], [7.07, 15.76, 26.57], [1.11, 2.85, 26.33], [2.67, 14.9, 26.21], [6.34, 0.08, 26.25], [4.9, 2.84, 25.88], [3.06, 17.98, 25.86], [6.85, 13.63, 25.7], [0.25, 18.05, 25.77], [3.01, 13.52, 25.44], [1.77, 15.87, 25.28], [5.25, 0.45, 25.09], [6.4, 7.15, 43.43], [2.22, 10.48, 43.16], [1.15, 3.67, 43.1], [3.9, 8.36, 42.87], [4.84, 3.59, 42.83], [0.98, 8.47, 42.58], [6.71, 4.9, 42.46], [5.26, 7.68, 42.38], [1.42, 11.61, 42.32], [3.05, 4.94, 42.1], [4.47, 10.73, 42.1], [1.16, 6.33, 41.74], [0.09, 10.93, 41.73], [4.9, 6.36, 41.47], [6.1, 8.77, 41.47], [2.53, 12.04, 41.16], [1.52, 8.68, 40.27], [5.47, 11.96, 39.97], [6.75, 4.98, 39.94], [3.92, 9.89, 39.77], [3.01, 5.11, 39.72], [6.89, 9.95, 39.44], [1.11, 6.41, 39.27], [2.61, 9.2, 39.16], [6.33, 3.67, 39.07], [4.85, 6.47, 38.96], [3.19, 12.25, 38.81], [6.75, 7.75, 38.51], [0.17, 12.3, 38.45], [3.0, 7.9, 38.28], [1.75, 10.22, 38.23], [5.24, 4.2, 37.97], [6.3, 10.12, 37.03], [2.33, 4.1, 36.77], [1.08, 6.42, 36.71], [3.89, 11.3, 36.54], [4.82, 6.54, 36.49], [0.9, 11.36, 36.17], [6.71, 7.84, 36.04], [5.2, 10.62, 35.92], [1.47, 5.12, 35.83], [2.98, 7.89, 35.71], [4.63, 4.37, 35.59], [1.08, 9.19, 35.27], [0.16, 4.43, 35.21], [4.81, 9.31, 35.04], [6.06, 11.63, 34.99], [2.57, 5.61, 34.73], [1.51, 11.53, 33.79], [5.48, 5.51, 33.53], [6.74, 7.83, 33.47], [3.93, 12.71, 33.3], [3.0, 7.95, 33.25], [6.92, 12.78, 32.93], [1.1, 9.26, 32.8], [2.62, 12.03, 32.68], [6.35, 6.53, 32.59], [4.83, 9.3, 32.48], [3.19, 5.78, 32.34], [6.73, 10.6, 32.03], [0.19, 5.84, 31.97], [3.0, 10.72, 31.8], [1.75, 3.72, 31.75], [5.24, 7.03, 31.49], [6.3, 3.62, 30.54], [2.32, 6.96, 30.28], [1.11, 9.32, 30.24], [3.91, 4.85, 30.06], [4.82, 9.41, 30.02], [0.9, 4.92, 29.66], [6.71, 10.68, 29.54], [5.21, 4.16, 29.44], [1.46, 8.0, 29.36], [3.01, 10.75, 29.23], [4.65, 7.22, 29.05], [1.1, 12.07, 28.81], [0.15, 7.33, 28.76], [4.83, 12.18, 28.55], [6.07, 5.23, 28.56], [2.55, 8.53, 28.26], [1.55, 5.11, 27.34], [5.44, 8.47, 27.04], [6.72, 10.83, 27.03], [3.95, 6.33, 26.82], [2.99, 10.88, 26.77], [6.95, 6.39, 26.35], [1.13, 12.22, 26.45], [2.65, 5.59, 26.22], [6.29, 9.53, 26.13], [4.95, 12.33, 25.98], [3.05, 8.74, 25.89], [6.75, 4.16, 25.72], [0.16, 8.85, 25.55], [3.02, 4.23, 25.41], [1.83, 6.68, 25.34], [5.2, 10.14, 25.06]], "relaxed_positions_A": [[0.0, 18.66, 6.97], [1.87, 1.86, 6.99], [1.87, 1.87, 9.62], [0.0, 0.01, 9.6], [0.0, 0.0, 12.26], [1.87, 1.87, 12.26], [1.87, 1.87, 14.9], [0.0, 0.0, 14.9], [0.0, 0.0, 17.54], [1.87, 1.87, 17.54], [1.82, 1.87, 20.15], [7.43, 0.07, 20.39], [0.29, 18.45, 23.21], [1.12, 2.16, 23.9], [0.0, 3.73, 6.97], [1.87, 5.6, 6.99], [1.87, 5.6, 9.62], [0.0, 3.74, 9.6], [0.0, 3.73, 12.26], [1.87, 5.6, 12.26], [1.87, 5.6, 14.9], [0.0, 3.73, 14.9], [0.0, 3.73, 17.54], [1.87, 5.6, 17.54], [1.83, 5.63, 20.04], [7.44, 3.73, 20.22], [7.13, 4.26, 23.13], [1.72, 5.76, 22.44], [0.0, 7.46, 6.97], [1.87, 9.33, 6.99], [1.87, 9.34, 9.62], [0.0, 7.47, 9.6], [0.0, 7.46, 12.26], [1.87, 9.33, 12.26], [1.87, 9.33, 14.9], [0.0, 7.46, 14.9], [0.0, 7.46, 17.54], [1.87, 9.33, 17.54], [1.89, 9.31, 20.22], [0.02, 7.46, 20.11], [0.32, 7.76, 23.1], [2.43, 9.17, 23.56], [0.0, 11.19, 6.97], [1.87, 13.06, 6.99], [1.87, 13.07, 9.62], [0.0, 11.2, 9.6], [0.0, 11.19, 12.26], [1.87, 13.06, 12.26], [1.87, 13.06, 14.9], [0.0, 11.19, 14.9], [0.0, 11.19, 17.54], [1.87, 13.06, 17.54], [1.87, 13.01, 20.21], [7.48, 11.13, 20.2], [7.21, 10.96, 23.03], [1.7, 12.63, 22.69], [0.0, 14.92, 6.97], [1.87, 16.79, 6.99], [1.87, 16.8, 9.62], [0.0, 14.93, 9.6], [0.0, 14.92, 12.26], [1.87, 16.79, 12.26], [1.87, 16.79, 14.9], [0.0, 14.92, 14.9], [0.0, 14.92, 17.54], [1.87, 16.79, 17.54], [1.9, 16.82, 20.26], [0.09, 14.95, 20.21], [7.51, 14.51, 23.14], [2.71, 17.76, 23.43], [3.73, 18.66, 6.97], [5.6, 1.86, 6.99], [5.61, 1.87, 9.62], [3.73, 0.01, 9.6], [3.73, 0.0, 12.26], [5.6, 1.87, 12.26], [5.6, 1.87, 14.9], [3.73, 0.0, 14.9], [3.73, 0.0, 17.54], [5.6, 1.87, 17.54], [5.6, 1.99, 20.18], [3.75, 0.09, 20.17], [4.71, 0.19, 22.6], [5.11, 2.69, 23.29], [3.73, 3.73, 6.97], [5.6, 5.6, 6.99], [5.61, 5.6, 9.62], [3.73, 3.74, 9.6], [3.73, 3.73, 12.26], [5.6, 5.6, 12.26], [5.6, 5.6, 14.9], [3.73, 3.73, 14.9], [3.73, 3.73, 17.54], [5.6, 5.6, 17.54], [5.63, 5.66, 20.14], [3.7, 3.72, 20.21], [2.9, 3.68, 22.84], [5.95, 6.38, 24.13], [3.73, 7.46, 6.97], [5.6, 9.33, 6.99], [5.61, 9.34, 9.62], [3.73, 7.47, 9.6], [3.73, 7.46, 12.26], [5.6, 9.33, 12.26], [5.6, 9.33, 14.9], [3.73, 7.46, 14.9], [3.73, 7.46, 17.54], [5.6, 9.33, 17.54], [5.61, 9.31, 20.04], [3.74, 7.4, 20.15], [3.91, 7.2, 22.83], [5.62, 9.06, 22.42], [3.73, 11.19, 6.97], [5.6, 13.06, 6.99], [5.61, 13.07, 9.62], [3.73, 11.2, 9.6], [3.73, 11.19, 12.26], [5.6, 13.06, 12.26], [5.6, 13.06, 14.9], [3.73, 11.19, 14.9], [3.73, 11.19, 17.54], [5.6, 13.06, 17.54], [5.62, 13.04, 20.27], [3.73, 11.16, 20.13], [3.82, 11.07, 22.77], [5.48, 12.96, 22.84], [3.73, 14.92, 6.97], [5.6, 16.79, 6.99], [5.61, 16.8, 9.62], [3.73, 14.93, 9.6], [3.73, 14.92, 12.26], [5.6, 16.79, 12.26], [5.6, 16.79, 14.9], [3.73, 14.92, 14.9], [3.73, 14.92, 17.54], [5.6, 16.79, 17.54], [5.66, 16.7, 20.23], [3.71, 14.98, 20.3], [3.76, 14.89, 23.08], [5.91, 16.56, 22.8], [6.35, 16.43, 43.44], [2.17, 1.11, 43.16], [1.11, 12.96, 43.11], [3.85, 17.65, 42.88], [4.79, 12.88, 42.84], [0.93, 17.76, 42.58], [6.66, 14.19, 42.47], [5.22, 16.97, 42.39], [1.37, 2.24, 42.33], [3.0, 14.23, 42.1], [4.42, 1.37, 42.1], [1.11, 15.62, 41.75], [0.04, 1.56, 41.73], [4.86, 15.65, 41.48], [6.05, 18.06, 41.48], [2.48, 2.67, 41.17], [1.47, 17.97, 40.28], [5.42, 2.59, 39.98], [6.7, 14.27, 39.95], [3.87, 0.52, 39.78], [2.97, 14.39, 39.73], [6.84, 0.58, 39.45], [1.06, 15.7, 39.28], [2.56, 18.48, 39.16], [6.28, 12.96, 39.08], [4.8, 15.75, 38.96], [3.14, 2.88, 38.82], [6.7, 17.04, 38.51], [0.12, 2.93, 38.46], [2.96, 17.18, 38.29], [1.71, 0.85, 38.24], [5.19, 13.49, 37.98], [6.25, 0.75, 37.03], [2.28, 13.39, 36.78], [1.03, 15.71, 36.72], [3.84, 1.94, 36.55], [4.77, 15.83, 36.5], [0.85, 1.99, 36.18], [6.66, 17.13, 36.05], [5.15, 1.25, 35.93], [1.42, 14.4, 35.84], [2.93, 17.17, 35.72], [4.58, 13.65, 35.59], [1.04, 18.48, 35.28], [0.11, 13.72, 35.22], [4.76, 18.6, 35.04], [6.01, 2.26, 35.0], [2.52, 14.9, 34.74], [1.47, 2.16, 33.79], [5.44, 14.8, 33.53], [6.69, 17.12, 33.48], [3.88, 3.35, 33.31], [2.95, 17.24, 33.26], [6.87, 3.41, 32.94], [1.06, 18.54, 32.8], [2.57, 2.66, 32.69], [6.3, 15.81, 32.6], [4.79, 18.59, 32.48], [3.14, 15.06, 32.35], [6.68, 1.23, 32.04], [0.15, 15.13, 31.98], [2.96, 1.35, 31.8], [1.71, 13.01, 31.76], [5.19, 16.31, 31.5], [6.25, 12.9, 30.55], [2.28, 16.24, 30.33], [1.05, 18.6, 30.21], [3.84, 14.15, 30.07], [4.76, 0.03, 30.02], [0.85, 14.19, 29.74], [6.66, 1.35, 29.56], [5.15, 13.44, 29.48], [1.43, 17.26, 29.38], [2.95, 1.38, 29.21], [4.57, 16.5, 29.11], [1.06, 2.66, 28.8], [0.13, 16.5, 28.82], [4.78, 2.81, 28.54], [5.99, 14.45, 28.52], [2.51, 17.72, 28.24], [1.59, 14.39, 27.39], [5.47, 17.63, 27.17], [6.63, 1.4, 27.02], [3.97, 15.55, 26.61], [2.96, 1.41, 26.7], [7.03, 15.68, 26.54], [1.06, 2.81, 26.35], [2.61, 14.8, 26.15], [6.29, 0.02, 26.23], [4.85, 2.78, 25.89], [3.04, 17.9, 25.85], [6.77, 13.54, 25.63], [0.2, 17.98, 25.74], [2.92, 13.42, 25.36], [1.72, 15.8, 25.24], [5.22, 0.43, 25.06], [6.35, 7.1, 43.44], [2.17, 10.43, 43.16], [1.11, 3.63, 43.11], [3.85, 8.32, 42.88], [4.79, 3.55, 42.84], [0.93, 8.43, 42.58], [6.66, 4.86, 42.47], [5.22, 7.64, 42.39], [1.37, 11.56, 42.33], [3.0, 4.9, 42.1], [4.42, 10.69, 42.1], [1.11, 6.29, 41.75], [0.04, 10.89, 41.73], [4.86, 6.32, 41.48], [6.05, 8.73, 41.48], [2.48, 12.0, 41.17], [1.47, 8.64, 40.28], [5.42, 11.92, 39.98], [6.7, 4.94, 39.95], [3.87, 9.84, 39.78], [2.97, 5.07, 39.73], [6.84, 9.91, 39.45], [1.06, 6.37, 39.28], [2.56, 9.15, 39.16], [6.28, 3.63, 39.08], [4.8, 6.43, 38.96], [3.14, 12.2, 38.82], [6.7, 7.71, 38.51], [0.12, 12.26, 38.46], [2.96, 7.86, 38.29], [1.71, 10.18, 38.24], [5.19, 4.16, 37.98], [6.25, 10.08, 37.03], [2.28, 4.06, 36.78], [1.03, 6.38, 36.72], [3.84, 11.26, 36.55], [4.77, 6.5, 36.5], [0.85, 11.32, 36.18], [6.66, 7.8, 36.05], [5.15, 10.58, 35.93], [1.42, 5.07, 35.84], [2.93, 7.85, 35.72], [4.58, 4.32, 35.59], [1.04, 9.15, 35.28], [0.11, 4.39, 35.22], [4.76, 9.27, 35.04], [6.01, 11.59, 35.0], [2.52, 5.57, 34.74], [1.47, 11.49, 33.79], [5.44, 5.47, 33.53], [6.69, 7.79, 33.48], [3.88, 12.67, 33.31], [2.95, 7.91, 33.26], [6.87, 12.74, 32.94], [1.06, 9.22, 32.8], [2.57, 11.99, 32.69], [6.3, 6.49, 32.6], [4.79, 9.26, 32.48], [3.14, 5.74, 32.35], [6.68, 10.56, 32.04], [0.15, 5.8, 31.98], [2.96, 10.68, 31.8], [1.71, 3.68, 31.76], [5.19, 6.99, 31.5], [6.25, 3.57, 30.55], [2.25, 6.89, 30.25], [1.05, 9.26, 30.26], [3.85, 4.82, 30.04], [4.76, 9.36, 30.02], [0.83, 4.87, 29.68], [6.66, 10.64, 29.58], [5.16, 4.11, 29.43], [1.39, 7.95, 29.35], [2.93, 10.69, 29.28], [4.58, 7.17, 29.06], [1.04, 12.02, 28.81], [0.06, 7.3, 28.75], [4.74, 12.11, 28.62], [6.02, 5.18, 28.56], [2.49, 8.48, 28.25], [1.5, 5.08, 27.33], [5.41, 8.41, 26.93], [6.63, 10.79, 27.11], [3.91, 6.3, 26.8], [2.93, 10.84, 26.8], [6.9, 6.35, 26.37], [1.06, 12.14, 26.46], [2.6, 5.56, 26.21], [6.26, 9.54, 26.11], [4.85, 12.32, 26.18], [3.02, 8.7, 25.89], [6.69, 4.11, 25.72], [0.18, 8.96, 25.52], [2.96, 4.19, 25.39], [1.77, 6.66, 25.33], [5.2, 10.23, 25.06]], "largest_force_eV_per_A": 0.06}, "notes_on_the_results": {"warnings": ["The joined cell has rearranged, moving an atom of F in KF by 1.6 Å, and another search could end elsewhere."]}, "run_times": ["structure search with the learned potential PET-MAD and D3 (332 atoms): 841 s on 16 vCPUs (AMD EPYC).", "r²SCAN+rVV10 potentials and edges of a bulk crystal in our DFT code, 2 runs (2 to 32 atoms): 5 to 19 s each on 16 vCPUs (AMD EPYC, Intel Xeon).", "HSE06 band edges of a bulk crystal in our DFT code (2 atoms): 5 s on 16 vCPUs (AMD EPYC).", "HSE06 band edges of a bulk crystal in our DFT code (32 atoms): 12 s on 60 vCPUs (AMD EPYC).", "r²SCAN+rVV10 relaxation of a slab in our DFT code, 3 runs (140 to 332 atoms): 61 to 2,650 s each on 16 vCPUs (AMD EPYC).", "r²SCAN+rVV10 single point of a slab in our DFT code (332 atoms): 491 s on 60 vCPUs (Intel Xeon).", "r²SCAN+rVV10 single point of a slab in our DFT code, 2 runs (140 to 192 atoms): 102 to 575 s each on 16 vCPUs (AMD EPYC, Intel Xeon)."]}